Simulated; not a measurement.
{"formula": "ScTiCo4Al2", "space_group": "P4/mmm", "property": "plasma frequency and Fermi velocity", "method": {"name": "r²SCAN", "program": "The DFT code and BoltzTraP2 26.3.1", "known_error": "In our tests on 28 metals, its plasma frequencies missed the measured ones by 13% in the median and were mostly too high, most of all in the magnets Fe and FeSn, at 1.7 and 2.6 times the measured."}, "notes": ["BoltzTraP2 interpolated the bands from 1160 irreducible k-points. The sums over the Fermi surface are at 300 K, without spin–orbit coupling, averaged over magnetic domains. The plasma frequency is Drude's, unscreened. All electrons are taken to have one mean free path λ, which isn't calculated. Correlations that make electrons heavier are left out.", "These are the figures of the magnetic order that is given, and can change much with that order.", "The remaining notes are on the crystal's structure and ground state.", "r²SCAN can give a metal moments that are too large, or that the real one lacks, and can choose the wrong order."], "caution": "The crystal's structure or ground state is in some doubt; see the notes after the results.", "values": {"plasma_frequency_eV": 3.88, "rms_fermi_velocity_1e5_m_per_s": 5.56, "resistivity_times_mean_free_path_1e-16_ohm_m2": 18.9, "lowest_plasma_frequency_eV": 3.38, "highest_plasma_frequency_eV": 4.73, "resistivity_times_mean_free_path_along_best_axis_1e-16_ohm_m2": 12.9, "resistivity_times_mean_free_path_along_worst_axis_1e-16_ohm_m2": 24.7}, "structure": {"cell": {"a": 4.145, "c": 5.949}, "sites": [["Sc", "1a", 0, 0, 0], ["Ti", "1d", 0.5, 0.5, 0.5], ["Co", "4i", 0, 0.5, 0.2609], ["Al", "1b", 0, 0, 0.5], ["Al", "1c", 0.5, 0.5, 0]], "relaxed_in": "r²SCAN", "starting_structure": "a guess, made by putting other elements into another crystal's structure, and relaxing or resizing it with learned potentials"}, "ground_state": {"method": "r²SCAN", "program": "dft", "energy_above_hull_meV_per_atom": 0, "magnetic_order": "antiferromagnetic"}, "notes_on_the_results": {"notes": ["The plasma frequency is 3.38 eV in the ab plane and 4.73 along c, with a root mean square of 3.88. On their own k-mesh, these sums have 0.24 states per eV and atom at the Fermi level.", "The resistivity times λ is 24.7 × 10⁻¹⁶ Ω m² in the ab plane and 12.9 along c, with a harmonic mean of 18.9.", "The remaining notes are on the crystal's structure and ground state.", "In its magnetic order, a distortion strains the crystal by up to 1.1%, which is averaged out in the structure that is given."]}, "run_times": {"this_property": ["r²SCAN single point with band energies, 9 runs (16 atoms, 432 k-points, spin-polarised): from 28 s (bands at 75 k-points) to 63 s (bands at 320 k-points) on 16 vCPUs (AMD EPYC), summing to 7.9 min.", "BoltzTraP2, band interpolation and Boltzmann transport, 4 runs (16 atoms, 16 bands): from 7 s (189 irreducible k-points) to 14 s (1,160 irreducible k-points) on 4 vCPUs (AMD EPYC), summing to 36 s.", "Together these used 2.1 vCPU-hours."]}}